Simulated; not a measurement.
{"formula": "RaBe2Si2O7", "space_group": "Pmn2_1", "property": "Bader charges", "method": {"name": "r²SCAN, with Bader's analysis of the density", "program": "our DFT code", "known_error": "In our tests on over 100 crystals, our DFT code's and VASP's mean charges of an element differed by 0.01 e in the median, and by about 0.3 e at most, in perchlorates, where our DFT code's match a calculation with all the electrons."}, "notes": ["A Bader charge is not an oxidation state: in a salt it's usually smaller, and in an alloy it also counts how the atoms share the space.", "Our own script averages the atoms' charges, and gives any maximum of the density on a bond between two like atoms of a non-metal or metalloid to those atoms.", "The values leave out spin–orbit coupling.", "The remaining notes are on the crystal's structure and ground state.", "Nearly all the compounds of Ra from which the hull is built are copies of like elements' compounds, so a missing competing phase is likelier than usual.", "The gap in r²SCAN is typically 20 to 30% too narrow, by our tests."], "structure": {"cell": {"a": 11.746, "b": 4.97, "c": 4.717}, "sites": [["Ra", "2a", 0, 0.2078, 0], ["Be", "4b", 0.2486, 0.8307, 0.007], ["Si", "4b", 0.1291, 0.6769, 0.5217], ["O", "2a", 0, 0.7662, 0.4126], ["O", "4b", 0.134, 0.7348, 0.8573], ["O", "4b", 0.1428, 0.3604, 0.4571], ["O", "4b", 0.2202, 0.8707, 0.3555]], "relaxed_in": "r²SCAN", "starting_structure": "a guess, made by putting other elements into another crystal's structure, with its cell estimated from like compounds, by learned potentials and a fit to DFT's volumes"}, "values": {"mean_charges_e": {"Ra": 1.71, "Be": 1.76, "Si": 3.32, "O": -1.7}, "mean_basin_volumes_Å3": {"Ra": 26.6, "Be": 1.4, "Si": 2.8, "O": 14.7}}, "ground_state": {"method": "r²SCAN", "program": "our DFT code", "energy_above_hull_meV_per_atom": 0, "magnetic_order": "none"}, "run_times": {"this_property": ["Our DFT code, r²SCAN single point with Bader charges (24 atoms, 128 k-points): 1.7 min on 4 vCPUs (Intel Xeon)."]}}